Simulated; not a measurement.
{"series": "Single impacts of F at 5 eV on Si(100)-(2×1), with one Br on each dimer atom, along the normal", "what_changes": "the aim", "about": "These values are gathered from the members' own records, and the series may have further members that aren't given here. A pair of members is compared in the methods that have both. The methods disagree on it if two put it in opposite orders, each by more than any stated margin, and it's otherwise too close to tell if one is within that margin. Signs are counted likewise. A percentage is null where the mean size is within the margin. Agreement between methods doesn't show that they're right.", "quantities": [{"quantity": "the share of its energy that the projectile takes away, in %", "methods_and_checks": ["Each value is from one trajectory of a neutral atom into a slab at rest, by Born–Oppenheimer dynamics in VASP in the functional that is named. It hasn't been checked against measurements. The periodic cells are small, which can change what leaves and the damage. Such cells were tested against much larger ones with Ar, on a learned potential. Where either cell lost an atom off its top, both lost as many in about 70%. The counts of broken bonds differed by 28% of their mean. Bonds are judged by distance."], "members": [{"member": "a point 0.1 Å from the highest Si atom", "note": "In r²SCAN: The F is reflected, and keeps 2.42 eV (48.4% of its energy). Nothing else leaves within 541 fs. No bond is left broken or new.", "r²SCAN": 48.4}, {"member": "point 1 of an evenly scattered sequence", "note": "In r²SCAN: The F is reflected, and keeps 1.43 eV (28.5% of its energy). Nothing else leaves within 542 fs. No bond is left broken or new.", "r²SCAN": 28.5}]}, {"quantity": "the projectile's greatest depth beneath the host's highest atom, in Å", "methods_and_checks": ["Each value is from one trajectory of a neutral atom into a slab at rest, by Born–Oppenheimer dynamics in VASP in the functional that is named. It hasn't been checked against measurements."], "members": [{"member": "a point 0.1 Å from the highest Si atom", "r²SCAN": -3.18}, {"member": "point 1 of an evenly scattered sequence", "r²SCAN": -2.84}]}, {"quantity": "the greatest kinetic energy of any of the slab's atoms, in eV", "methods_and_checks": ["Each value is from one trajectory of a neutral atom into a slab at rest, by Born–Oppenheimer dynamics in VASP in the functional that is named. It hasn't been checked against measurements."], "members": [{"member": "a point 0.1 Å from the highest Si atom", "r²SCAN": 1.97}, {"member": "point 1 of an evenly scattered sequence", "r²SCAN": 1.73}]}, {"quantity": "the potential energy at the step with the greatest force on the projectile, in eV", "methods_and_checks": ["Single points in VASP on structures from one r²SCAN trajectory for each member, counted from the slab at rest and the projectile far away. All the methods share those structures, and what an impact leaves is partly chance, so their agreement doesn't make a jump between members a trend. No such energy has been checked against a measurement."], "members": [{"member": "a point 0.1 Å from the highest Si atom", "r²SCAN": 2.8, "r²SCAN+rVV10": 2.73, "PBEsol": 2.02, "RPBE": 2.93}, {"member": "point 1 of an evenly scattered sequence", "r²SCAN": 2.39, "r²SCAN+rVV10": 2.32, "PBEsol": 1.61, "RPBE": 2.5}], "agreement": {"margin": 0.2, "all methods": {"on_each_member's_sign": {"agree": 2, "disagree": 0}, "on_each_pair's_order": {"agree": 1, "disagree": 0}}, "r²SCAN+rVV10 against r²SCAN": {"on_each_member's_sign": {"agree": 2, "disagree": 0}, "on_each_pair's_order": {"agree": 1, "disagree": 0}, "mean_difference": -0.07, "mean_absolute_difference_as_percent_of_the_mean_size": 2.7, "mean_absolute_difference_in_changes_between_members_as_percent_of_their_mean_size": 0.0}, "PBEsol against r²SCAN": {"on_each_member's_sign": {"agree": 2, "disagree": 0}, "on_each_pair's_order": {"agree": 1, "disagree": 0}, "mean_difference": -0.78, "mean_absolute_difference_as_percent_of_the_mean_size": 30.1, "mean_absolute_difference_in_changes_between_members_as_percent_of_their_mean_size": 0.0}, "RPBE against r²SCAN": {"on_each_member's_sign": {"agree": 2, "disagree": 0}, "on_each_pair's_order": {"agree": 1, "disagree": 0}, "mean_difference": 0.12, "mean_absolute_difference_as_percent_of_the_mean_size": 4.6, "mean_absolute_difference_in_changes_between_members_as_percent_of_their_mean_size": 4.9}}}]}